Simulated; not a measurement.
{"reaction": "SiCl3(CH2CH2CH3) + Si(OH)(OSiH3)3 → Si(OSiH3)3(OSiCl2(CH2CH2CH3)) + HCl", "site": "Si(OH)(OSiH3)3 stands for a lone silanol. The surface is silica.", "what": "Exchange. It breaks Si–Cl and H–O, and makes Si–O and H–Cl.", "about": "In area-selective deposition, unwanted growth often starts at a few sites or flaws of the surface that should stay bare. This is one first reaction at such a site, of a precursor, a fragment of one, an inhibitor, a co-reactant or a by-product. The second reactant is a small molecule that stands for one site of a surface, and its other groups only cap the bonds that would go on into the solid. It's free in the gas, so it lacks the solid's stiffness, crowding and neighbouring sites, and a cap that bends round and binds can set a value or a trend. Each molecule is taken as a monomer, though some dimerise, as many of Al's do. The entropies and rates are those of two free molecules, so they don't give a chance of sticking to a surface. The reaction was listed by rule, so the same pair may react faster in another way, and its molecules may never have been made. A complex may be held by a cap, and needn't be the lowest. Formulas show which atoms were joined at the start, and no multiple bonds.", "method": {"program": "PySCF 2.15.1, in Gaussian basis sets with density fitting. Elements beyond Kr have scalar-relativistic core potentials, and lighter ones no relativity.", "search": "The learned potential OrbMol-v2 searched each molecule's shapes, conformers and spins. It sought the path from random guesses with the bonds half made, and by drawing the free molecules together, and followed each saddle down on both sides. Isomers of one complex are taken to interconvert freely.", "structures": "The lowest few forms of each molecule and the lowest path's saddles were relaxed in ωB97X-D3(BJ), in def2-TZVP with def2-SVP on C and H. So were that path's intermediates, and the reactants' complex and the deepest one where the potential binds them by over 34 kJ/mol, in one whole spin. That functional also gave the harmonic vibrations (by finite differences), the dipoles, the Mayer bond orders and the Hirshfeld charges, whose free atoms are spherical, spin-restricted Hartree–Fock ones.", "energies": "Single points on those structures in def2-TZVPD, with no counterpoise correction. ωB97M-V is the main method, and each molecule has the spin that is lowest in it. Open shells are unrestricted, and so is a singlet saddle, pair's complex or molecule with a partly filled d shell, where ωB97X-D3(BJ) finds that lower. Those states were tested for stability only in that functional, from which the others start. The d⁰ molecules of Cr, Ru and Os were tested too, unless a doubt says otherwise, but are taken as open shells only where all four functionals prefer that by 8 kJ/mol or more, since exact exchange favours it. Other singlet molecules are restricted and untested. r²SCAN has no exact exchange, and usually puts barriers too low. Spin–orbit coupling is left out, but for the levels of free O, OH and halogen atoms, which are from separate first-order PBE0 runs in our DFT code.", "thermal_terms": "Ideal gases at 1 bar, of rigid rotors with unscaled harmonic vibrations, each in one conformer. The entropy of modes under about 100 cm⁻¹ is damped by Grimme's formula. All the methods share these terms.", "rates": "Transition-state theory from the free reactants over each saddle, with Eckart's tunnelling. That is in series with their meeting, as hard spheres 5 Å across, and with the products' parting, by detailed balance with such a meeting (or for a single product, with its falling apart at kT/h). They're forward rates, in the limit of high pressure, with any complex in a steady state. An error of 10 kJ/mol changes one eightfold at 300 °C. The shared entropies' error can be tenfold too, and isn't in the spread."}, "known_errors": ["Against measurements on small molecules, ωB97M-V missed three of our five marks. Its reaction enthalpies are off by 7 kJ/mol on average (8%) in 27 cases with no transition metal, which passed, and by 20 (24%) in 14 with one, which missed. Its 16 rates of abstraction are off threefold on average, which passed. Its 12 other rates are off twentyfold, and their changes between like cases by 106%, which missed. The worst are its only two of transition metals: Ti(NMe2)4 with NH3 is ten million times too slow, for no known reason, and Fe(CO)4 with H2, which changes spin, 20,000 times too fast. Its 20 activation energies are off by 7 kJ/mol (42%), which missed. In that order CCSD(T), which lacks that Ti case, is off by 6%, 16%, elevenfold, eightfold and 21%. Four more cases have no calculated rate. Nearly all the rates are of silanes and germanes, and none is of Mo, W, Ru, Rh or Ir, nor of an exchange between centres, a silylation, an addition to an oxo or a transfer of O.", "In 47 random cases with a rate, most of them small, a separate search from other random starts gave one over ten times higher in 1 (2%), by 300,000 times, and over ten times lower in 2.", "DFT refines only the potential's lowest saddle for a stage, unless that fails. ", "No site's model was checked against a measurement on a surface. So a small difference between two sites may be chance."], "molecules": {"SiCl3(CH2CH2CH3)": {"spin": "singlet", "reacting_bonds": ["Si–Cl 2.04 Å, order 1.20"], "charges_e": ["Si +0.36"], "dipole_D": 2.25, "symmetry_number": 1}, "Si(OH)(OSiH3)3": {"spin": "singlet", "reacting_bonds": ["H–O 0.96 Å, order 0.93"], "dipole_D": 0.85, "symmetry_number": 1}, "Si(OSiH3)3(OSiCl2(CH2CH2CH3))": {"spin": "singlet", "reacting_bonds": ["Si–O 1.62 Å, order 1.20"], "charges_e": ["Si +0.44"], "dipole_D": 1.78, "symmetry_number": 1}, "HCl": {"spin": "singlet", "reacting_bonds": ["H–Cl 1.28 Å, order 0.99"], "dipole_D": 1.26, "symmetry_number": 1}}, "reaction_enthalpy_at_298_K_kJ_mol": {"ωB97M-V": -45.2, "PW6B95-D3(BJ)": -49.7, "PBE0-D3(BJ)": -39.9, "r²SCAN-D4": -40.9, "range": "9.8 kJ/mol, 22% of their mean size", "signs": "agree"}, "of_which_zero_point_kJ_mol": -6.9, "reaction_entropy_at_298_K_J_mol_K": -68.2, "ωB97M-V_reaction_free_energy_at_1_bar_kJ_mol": {"100 °C": -19.3, "200 °C": -12.0, "300 °C": -4.7, "400 °C": 2.6}, "paths": [{"whole_spin": "singlet", "tries": 224, "path": "The lowest found. A lower one may exist.", "stages": [{"saddle_between": "the reactants' complex and the products' complex, by descents on the potential, whose saddle is like this one", "imaginary_mode_cm-1": "190i", "enthalpy_over_the_free_reactants_at_298_K_kJ_mol": {"ωB97M-V": 46.3, "PW6B95-D3(BJ)": 41.2, "PBE0-D3(BJ)": 44.1, "r²SCAN-D4": 47.1, "range": "5.9 kJ/mol, 13% of their mean size", "signs": "agree"}, "of_which_zero_point_kJ_mol": 2.7, "entropy_at_298_K_J_mol_K": -237.5, "parting": ["Si–Cl 2.54 Å, order 0.55", "H–O 1.05 Å, order 0.63"], "forming": ["Si–O 1.75 Å, order 0.87", "H–Cl 1.76 Å, order 0.33"], "charge_on_the_first_reactants_atoms_e": -0.12, "structure_Å": "C 0.00 0.00 0.00; H 0.39 0.11 -1.03; H -0.13 1.01 0.42; H 0.77 -0.52 0.60; C -1.32 -0.78 0.02; H -2.06 -0.26 -0.61; H -1.16 -1.77 -0.43; C -1.88 -0.95 1.44; H -2.05 0.04 1.90; H -1.17 -1.51 2.07; Si -3.50 -1.83 1.43; Cl -4.36 -2.47 3.15; Cl -2.21 -4.01 1.27; Cl -4.81 -0.20 1.00; O -4.05 -2.67 -0.01; H -3.44 -3.53 0.10; Si -4.94 -2.35 -1.42; O -4.34 -1.05 -2.13; Si -4.68 0.56 -2.34; H -6.03 0.86 -1.80; H -4.65 0.82 -3.80; H -3.65 1.37 -1.66; O -6.49 -2.24 -1.05; Si -7.63 -1.94 0.11; H -8.84 -2.69 -0.30; H -7.92 -0.49 0.15; H -7.15 -2.43 1.42; O -4.64 -3.66 -2.31; Si -3.56 -4.08 -3.49; H -3.90 -3.37 -4.75; H -2.19 -3.70 -3.05; H -3.66 -5.54 -3.68"}], "lowest_complexes_found": [{"what": "the reactants' complex", "enthalpy_over_the_free_reactants_at_298_K_kJ_mol": {"ωB97M-V": -25.3, "PW6B95-D3(BJ)": -30.3, "PBE0-D3(BJ)": -25.6, "r²SCAN-D4": -21.9, "range": "8.4 kJ/mol, 33% of their mean size", "signs": "agree"}, "entropy_at_298_K_J_mol_K": -195.9, "parting": ["Si–Cl 2.05 Å, order 1.16", "H–O 0.96 Å, order 0.92"], "forming": ["Si–O 3.58 Å, order 0.03", "H–Cl 2.60 Å, order 0.04"], "charge_on_the_first_reactants_atoms_e": 0.11}]}], "rates": {"°C": [100, 200, 300, 400], "log10_rate_constant_cm3_per_molecule_and_s": {"ωB97M-V": [-25.3, -23.8, -22.7, -22.0], "PW6B95-D3(BJ)": [-24.6, -23.2, -22.2, -21.5], "PBE0-D3(BJ)": [-25.0, -23.5, -22.5, -21.8], "r²SCAN-D4": [-25.4, -23.8, -22.8, -22.0], "range": [0.8, 0.6, 0.6, 0.5]}, "ωB97M-V_log10_chance_per_collision": [-15.7, -14.2, -13.2, -12.4], "ωB97M-V_limited_at_300_°C_by": "a saddle", "ωB97M-V_tunnelling_factor_at_the_highest_saddle": [1.0, 1.0, 1.0, 1.0]}, "doubts": ["Some of these results are doubtful; see the notes after them."], "notes_on_the_results": {"doubts": ["On the potential the singlet saddle's descent towards the reactants stops in a strained form, about 34 kJ/mol over them. The way between the two wasn't sought, so the barrier may be higher."]}, "run_times": ["search over shapes, conformers and spins, with the learned potential OrbMol-v2, 3 runs (2 to 18 atoms): 10 to 70 s each on 4 vCPUs (AMD EPYC).", "ωB97X-D3(BJ) relaxations and vibrations, and single points in four functionals, in PySCF (14 atoms): 528 s on 8 vCPUs (AMD EPYC).", "ωB97X-D3(BJ) relaxations and vibrations, and single points in four functionals, in PySCF (18 atoms): 841 s on 16 vCPUs (AMD EPYC).", "search over shapes, conformers and spins, with the learned potential OrbMol-v2 (30 atoms): 330 s on 16 vCPUs (AMD EPYC).", "ωB97X-D3(BJ) relaxations and vibrations, and single points in four functionals, in PySCF (30 atoms): 4,693 s on 32 vCPUs (AMD EPYC).", "ωB97X-D3(BJ) relaxations and vibrations, and single points in four functionals, in PySCF (2 atoms): 8 s on 4 vCPUs (AMD EPYC).", "search for a reaction's path, with the learned potential OrbMol-v2, 2 runs (32 atoms): 1,743 to 1,924 s each on 16 vCPUs (AMD EPYC).", "ωB97X-D3(BJ) saddle search and vibrations, and single points in four functionals, in PySCF (32 atoms): 5,133 s on 32 vCPUs (Intel Xeon).", "ωB97X-D3(BJ) relaxation of a complex, its vibrations, and single points in four functionals, in PySCF (32 atoms): 7,233 s on 32 vCPUs (Intel Xeon)."]}